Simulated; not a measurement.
{"formula": "Nb12Sn3Bi", "space_group": "Pmmm", "property": "Bader charges", "method": {"name": "r²SCAN, with Bader's analysis of the density", "program": "our DFT code", "known_error": "In our tests on over 100 crystals, our DFT code's and VASP's mean charges of an element differed by 0.01 e in the median, and by about 0.3 e at most, in perchlorates, where our DFT code's match a calculation with all the electrons."}, "notes": ["A Bader charge is not an oxidation state: in a salt it's usually smaller, and in an alloy it also counts how the atoms share the space.", "Our own script averages the atoms' charges, and gives any maximum of the density on a bond between two like atoms of a non-metal or metalloid to those atoms.", "Electrons between the atoms, as in an electride, count as an atom's unless the density has a maximum there.", "The values leave out spin–orbit coupling."], "values": {"mean_charges_e": {"Nb": 0.32, "Sn": -0.96, "Bi": -1.02}, "mean_basin_volumes_Å3": {"Nb": 17.5, "Sn": 22.2, "Bi": 24.3}}, "structure": {"cell": {"a": 5.344, "b": 5.299, "c": 10.621}, "sites": [["Nb", "2m", 0, 0.2561, 0], ["Nb", "2n", 0, 0.2471, 0.5], ["Nb", "2s", 0.5, 0, 0.1265], ["Nb", "2s", 0.5, 0, 0.3713], ["Nb", "4x", 0.2491, 0.5, 0.2466], ["Sn", "1f", 0.5, 0.5, 0], ["Sn", "2q", 0, 0, 0.2496], ["Bi", "1h", 0.5, 0.5, 0.5]], "relaxed_in": "r²SCAN", "starting_structure": "a guess, made by putting other elements into another crystal's structure, and relaxing or resizing it with learned potentials"}, "ground_state": {"method": "r²SCAN", "program": "our DFT code", "energy_above_hull_meV_per_atom": 0, "magnetic_order": "none"}, "run_times": {"this_property": ["Our DFT code, r²SCAN single point with Bader charges (16 atoms, 294 k-points): 11 s on 16 vCPUs (AMD EPYC)."]}}